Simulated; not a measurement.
{"formula": "InMo2O7F", "space_group": "P2/c", "property": "effective masses", "method": {"name": "r²SCAN without spin–orbit coupling or phonons, as the bare bands' conductivity masses, averaged over each edge's carriers at 300 K", "program": "The DFT code and BoltzTraP2 26.3.1", "known_error": "In our tests against HSE06 with spin–orbit coupling, r²SCAN's mean masses were 8% off for the electrons of 12 semiconductors and 13% off for the holes of nine, which were mostly too light."}, "notes": ["A carrier's mass is the harmonic mean over directions.", "The distance to the next band is the least at one k-point, among the states within 0.1 eV of the edge.", "Values are capped at 50 mₑ. A heavier mass is only rough, and the interpolation's noise can make it far too light.", "Coordinates of k are in the reciprocal axes of the conventional cell.", "The remaining notes are on the crystal's structure and ground state.", "The gap in r²SCAN is typically 20 to 30% too narrow, by our tests."], "values": {"electron_mass_mₑ": 0.95, "electron_masses_by_direction_mₑ": {"along c": 0.58, "along a": 1.3, "along b": 1.5}, "electron_density_of_states_mass_mₑ": 0.99, "effective_density_of_conduction_states_at_300_K_per_cm3": 2.5e+19, "conduction_bottom_at": "zone-boundary point k = (0, 0.5, 0)", "distance_to_the_next_conduction_band_eV": 0.16, "hole_mass_mₑ": 2.4, "hole_masses_by_direction_mₑ": {"along a": 0.98, "along c": 4.8, "along b": "over 50"}, "hole_density_of_states_mass_mₑ": 5.5, "effective_density_of_valence_states_at_300_K_per_cm3": 3.2e+20, "valence_top_at": "zone-boundary point k = (0.5, 0.5, 0)", "distance_to_the_next_valence_band_eV": 0.0}, "structure": {"cell": {"a": 4.138, "b": 6.387, "c": 11.281, "beta": 90.42}, "sites": [["In", "2e", 0, 0.2086, 0.25], ["Mo", "4g", 0.0946, 0.3226, 0.5934], ["O", "2e", 0, 0.5592, 0.25], ["O", "4g", 0.0018, 0.3489, 0.0675], ["O", "4g", 0.0142, 0.0637, 0.6311], ["O", "4g", 0.4934, 0.3356, 0.9038], ["F", "2f", 0.5, 0.2079, 0.25]], "relaxed_in": "r²SCAN", "starting_structure": "a guess, made by putting other elements into another crystal's structure, and relaxing or resizing it with learned potentials"}, "ground_state": {"method": "r²SCAN", "program": "dft", "energy_above_hull_meV_per_atom": 0, "magnetic_order": "none"}, "notes_on_the_results": {"notes": ["Holes, whose edge lies at the zone-boundary point k = (0.5, 0.5, 0): 0.98 mₑ along a, 4.85 along c and 83 along b, with a harmonic mean of 2.42. Their density-of-states mass, with all bands and valleys, is 5.51 mₑ. At the edge's own wavevector, the next band lies 0.18 eV lower. Among the states within 0.1 eV of the edge, that vertical distance falls to zero."]}, "run_times": {"this_property": ["r²SCAN single point with band energies, 5 runs (22 atoms, 30 k-points): from 11 s (bands at 57 k-points) to 38 s (bands at 292 k-points) on 16 vCPUs (AMD EPYC), summing to 2.0 min.", "r²SCAN single point with band energies (22 atoms, 30 k-points, bands at 1 k-point): 11 s on 4 vCPUs (AMD EPYC).", "BoltzTraP2, band interpolation and Boltzmann transport (22 atoms, 10 bands, 566 irreducible k-points): 8 s on 4 vCPUs (AMD EPYC).", "Together these used 33 vCPU-minutes."]}}